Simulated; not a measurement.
{"formula": "LaP6N12H4", "space_group": "Aem2", "property": "orbital make-up of the electronic states", "method": {"name": "r²SCAN, with Löwdin's projections of the states", "program": "our DFT code", "known_error": "In our tests on 61 crystals, our DFT code and VASP agreed within 0.05 eV on a centre and 1 point on a share nine times in ten, but another choice of orbitals often changes a share by 10 to 60% of itself, and typically moves a centre by 0.1 eV, or by 0.3 for an early metal's d and 0.7 for a metal's p."}, "notes": ["Our DFT code projects the states on free atoms' orbitals, made orthogonal by Löwdin's method, and our own script averages over energy, so counts and shares are approximate.", "A shell's centre is the mean energy of the middle 80% of its filled states, over all its element's atoms, and its marks are the means around their 10% and 90% points. Its count includes its share of the bonds, so a formally empty shell has one too.", "Energies are from the valence-band top, and states are counted down to −12 eV. A shell may have gaps between its marks, so its centre is a mean and needn't be a level. Weight in a distant band can pull a mark far out, and the centre too.", "The shares of the highest filled and the lowest empty state are means over any states that are degenerate with them. Those within 0.3 eV can differ, since a flatter band nearby can outweigh that state.", "The rest of the states lies in shells that aren't named, such as most elements' outer s, or in no orbital, as between the atoms. Most metals' empty p shells aren't projected on, so their neighbours' counts and shares take in part of that weight.", "The d shell of La is wide enough to take in part of the neighbours' states, so its weight in the filled states can be too high.", "The f shell of La is empty in the free atom, so its count is mixed in from other states, and its weight in the filled states depends much on the projection.", "r²SCAN puts the empty f levels of La too low, so their share of the lowest empty states can be too high.", "The remaining notes are on the crystal's structure and ground state.", "r²SCAN can choose the wrong magnetic order, or give one to a crystal that really has none."], "caution": "Some of these results are doubtful; see the notes after them.", "values": {"filled_shells": {"La 5d": {"electrons_per_atom": 1.5, "centre_eV": -3.88, "lower_mark_eV": -7.7, "upper_mark_eV": -0.2}, "La 4f": {"electrons_per_atom": 0.2, "centre_eV": -2.94, "lower_mark_eV": -6.9, "upper_mark_eV": -0.1}, "P 3p": {"electrons_per_atom": 1.1, "centre_eV": -10.17, "lower_mark_eV": -11.7, "upper_mark_eV": -6.1}, "N 2p": {"electrons_per_atom": 3.8, "centre_eV": -7.03, "lower_mark_eV": -11.1, "upper_mark_eV": -4.7}, "H 1s": {"electrons_per_atom": 0.2, "centre_eV": -10.07, "lower_mark_eV": -11.2, "upper_mark_eV": -7.6}}, "shares_within_0.3_eV_of_the_valence_band_top_percent": {"La 5d": 55, "La 4f": 12, "N 2p": 8, "P 3p": 6, "the rest": 20}, "shares_within_0.3_eV_of_the_conduction_band_bottom_percent": {"La 5d": 34, "La 4f": 34, "P 3p": 11, "N 2p": 5, "H 1s": 1, "the rest": 14}, "shares_of_the_highest_filled_state_percent": {"La 5d": 60, "La 4f": 18, "P 3p": 8, "N 2p": 4, "the rest": 10}, "shares_of_the_lowest_empty_state_percent": {"P 3p": 34, "La 4f": 18, "La 5d": 17, "N 2p": 4, "the rest": 25}, "other_spins_edge_below_the_valence_band_top_eV": 4.22, "other_spins_edge_above_the_conduction_band_bottom_eV": 0.21, "top_and_bottom_have_opposite_spins": true}, "structure": {"cell": {"a": 8.642, "b": 23.431, "c": 4.882}, "sites": [["La", "4c", 0.2158, 0.25, 0], ["P", "8d", 0.0885, 0.1447, 0.4269], ["P", "8d", 0.2725, 0.0351, 0.3908], ["P", "8d", 0.4142, 0.1535, 0.4394], ["N", "8d", 0.0613, 0.1582, 0.1065], ["N", "8d", 0.1148, 0.0728, 0.4666], ["N", "8d", 0.2446, 0.1764, 0.5259], ["N", "8d", 0.283, 0.0215, 0.069], ["N", "8d", 0.4093, 0.0817, 0.4698], ["N", "8d", 0.446, 0.1746, 0.1296], ["H", "8d", 0.0138, 0.0528, 0.4177], ["H", "8d", 0.4823, 0.0637, 0.9753]], "relaxed_in": "r²SCAN", "starting_structure": "a guess, made by putting other elements into another crystal's structure, and relaxing or resizing it with learned potentials"}, "ground_state": {"method": "r²SCAN", "program": "our DFT code", "energy_above_hull_meV_per_atom": 48, "magnetic_order": "ferromagnetic", "kind_of_order_is_decided_in_this_method": false}, "notes_on_the_results": {"notes": ["What a shell has below the lowest energy that is counted, as in the 2s bands of N, O and F, is left out, so its count can be short. That limit may run through a band here, so the marks and centres of P 3p, N 2p and H 1s may depend on it.", "The remaining notes are on the crystal's structure and ground state.", "The crystal's relaxation began in space group Fmm2 with 23 atoms in the primitive cell, and didn't keep that symmetry.", "The magnetic order is undecided, since the lowest states are too close to rank with confidence.", "The gap depends on the order: in r²SCAN and on the same k-points, another state, with opposed spins and no net moment, has a gap that is 0.07 eV wider.", "Where a spin is spread over several atoms, as here, the gap in r²SCAN was typically about half of HSE06's in our tests."]}, "run_times": {"this_property": ["Our DFT code, r²SCAN single point with density of states (92 atoms, 108 k-points, 576-point k-mesh for the density of states, spin-polarised): 27 min on 16 vCPUs (AMD EPYC)."]}}